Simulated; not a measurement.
{"formula": "FrRbCu2Te2", "space_group": "Cm", "property": "Bader charges", "method": {"name": "r²SCAN+rVV10, with Bader's analysis of the density", "program": "our DFT code", "known_error": "In our tests on over 100 crystals, our DFT code's and VASP's mean charges of an element differed by 0.01 e in the median, and by about 0.3 e at most, in perchlorates, where our DFT code's match a calculation with all the electrons."}, "notes": ["A Bader charge is not an oxidation state: in a salt it's usually smaller, and in an alloy it also counts how the atoms share the space.", "Our own script averages the atoms' charges, and gives any maximum of the density on a bond between two like atoms of a non-metal or metalloid to those atoms.", "The values leave out spin–orbit coupling.", "The remaining notes are on the crystal's structure and ground state.", "Nearly all the compounds of Fr from which the hull is built are copies of like elements' compounds, so a missing competing phase is likelier than usual.", "r²SCAN+rVV10 puts Cu's and Ag's filled d levels too high, so such a compound's gap is typically 0.6 to 1.1 eV too narrow, and can close."], "values": {"mean_charges_e": {"Fr": 0.74, "Rb": 0.8, "Cu": 0.09, "Te": -0.86}, "mean_basin_volumes_Å3": {"Fr": 42.2, "Rb": 31.4, "Cu": 18.1, "Te": 46.2}}, "structure": {"cell": {"a": 14.291, "b": 4.354, "c": 6.668, "beta": 102.93}, "sites": [["Fr", "2a", 0, 0, 0], ["Rb", "2a", 0.1946, 0, 0.5993], ["Cu", "2a", 0.3133, 0, 0.2176], ["Cu", "2a", 0.8784, 0, 0.379], ["Te", "2a", 0.4671, 0, 0.5148], ["Te", "2a", 0.7273, 0, 0.0753]], "relaxed_in": "r²SCAN+rVV10", "starting_structure": "a guess, made by putting other elements into another crystal's structure, with its cell estimated from like compounds, by learned potentials and a fit to DFT's volumes"}, "ground_state": {"method": "r²SCAN+rVV10", "program": "our DFT code", "energy_above_hull_meV_per_atom": 11, "magnetic_order": "none"}, "run_times": {"this_property": ["Our DFT code, r²SCAN+rVV10 single point with Bader charges (6 atoms, 200 k-points): 86 s on 4 vCPUs (Intel Xeon)."]}}